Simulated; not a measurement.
{"formula": "GaIrSe3", "space_group": "Pnma", "property": "orbital make-up of the electronic states", "method": {"name": "r²SCAN, with Löwdin's projections of the states", "program": "our DFT code", "known_error": "In our tests on 61 crystals, our DFT code and VASP agreed within 0.05 eV on a centre and 1 point on a share nine times in ten, but another choice of orbitals often changes a share by 10 to 60% of itself, and typically moves a centre by 0.1 eV, or by 0.3 for an early metal's d and 0.7 for a metal's p."}, "notes": ["Our DFT code projects the states on free atoms' orbitals, made orthogonal by Löwdin's method, and our own script averages over energy, so counts and shares are approximate.", "A shell's centre is the mean energy of the middle 80% of its filled states, over all its element's atoms, and its marks are the means around their 10% and 90% points. Its count includes its share of the bonds, so a formally empty shell has one too.", "Energies are from the valence-band top, and states are counted down to −12 eV, or −17 for Ga 4s, Ga 4p and Se 4p. A shell may have gaps between its marks, so its centre is a mean and needn't be a level. Weight in a distant band can pull a mark far out, and the centre too.", "The shares of the highest filled and the lowest empty state are means over any states that are degenerate with them. Those within 0.3 eV can differ, since a flatter band nearby can outweigh that state.", "The rest of the states lies in shells that aren't named, such as most elements' outer s, or in no orbital, as between the atoms. Most metals' empty p shells aren't projected on, so their neighbours' counts and shares take in part of that weight.", "These states are calculated without spin–orbit coupling, which would split Ir 5d and Se 4p.", "The remaining notes are on the crystal's structure and ground state.", "The gap in r²SCAN is typically 20 to 30% too narrow, by our tests."], "values": {"filled_shells": {"Ga 4s": {"electrons_per_atom": 1.1, "centre_eV": -7.04, "lower_mark_eV": -13.9, "upper_mark_eV": -2.3}, "Ga 4p": {"electrons_per_atom": 1.7, "centre_eV": null, "lower_mark_eV": null, "upper_mark_eV": -1.6}, "Ir 5d": {"electrons_per_atom": 7.7, "centre_eV": -2.4, "lower_mark_eV": -5.0, "upper_mark_eV": -0.7}, "Se 4p": {"electrons_per_atom": 4.3, "centre_eV": -3.3, "lower_mark_eV": -6.1, "upper_mark_eV": -0.8}}, "shares_within_0.3_eV_of_the_valence_band_top_percent": {"Ir 5d": 47, "Se 4p": 47, "Ga 4p": 2, "Ga 4s": 1, "the rest": 3}, "shares_within_0.3_eV_of_the_conduction_band_bottom_percent": {"Ir 5d": 40, "Se 4p": 33, "Ga 4p": 8, "Ga 4s": 7, "the rest": 12}, "shares_of_the_highest_filled_state_percent": {"Ir 5d": 56, "Se 4p": 36, "Ga 4p": 3, "Ga 4s": 2, "the rest": 4}, "shares_of_the_lowest_empty_state_percent": {"Ir 5d": 40, "Se 4p": 21, "Ga 4s": 14, "Ga 4p": 11, "the rest": 15}}, "structure": {"cell": {"a": 10.218, "b": 3.805, "c": 12.641}, "sites": [["Ga", "4c", 0.2481, 0.25, 0.2077], ["Ir", "4c", 0.4035, 0.25, 0.8945], ["Se", "4c", 0.2605, 0.25, 0.3979], ["Se", "4c", 0.3981, 0.25, 0.6947], ["Se", "4c", 0.4392, 0.25, 0.0905]], "relaxed_in": "r²SCAN", "starting_structure": "a guess, made by putting other elements into another crystal's structure, and relaxing or resizing it with learned potentials"}, "ground_state": {"method": "r²SCAN", "program": "our DFT code", "energy_above_hull_meV_per_atom": 0, "magnetic_order": "none"}, "notes_on_the_results": {"notes": ["Part of Ga 4p lies far down, among the s bands, which pull its lower mark down to −13.7 eV, and can pull its centre too, which comes out at −6.33 eV, so neither is given as a value."]}, "run_times": {"this_property": ["Our DFT code, r²SCAN single point with density of states (20 atoms, 63 k-points, 450-point k-mesh for the density of states): 51 s on 16 vCPUs (AMD EPYC)."]}}